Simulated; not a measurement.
{"series": "Pairs of Al on a site of Y with a defect on a site of Y in bixbyite Y2O3, at the charge +1", "what_changes": "the partner", "about": "These values are gathered from the members' own records, and the series may have further members that aren't given here. A pair of members is compared in the methods that have both. The methods disagree on it if two put it in opposite orders, each by more than any stated margin, and it's otherwise too close to tell if one is within that margin. Signs are counted likewise. A percentage is null where the mean size is within the margin. Agreement between methods doesn't show that they're right.", "quantities": [{"quantity": "the relaxation volume with the Fermi level tied to the conduction band's edge, in Å³", "methods_and_checks": ["Plane-wave PAW DFT, from supercells' stresses, with each method on its own lattice. Against measurements, and as a share of their mean size, HSE06 missed the volumes of 12 dopants in Si, Ge, GaAs and diamond by 20% on average, the pressure shifts of 16 levels in Si, Ge, GaAs and InP by 19%, and the traceless dipoles of 6 defects in Si and diamond by 26%, with every clear sign right. Most of those levels' shifts are largely the band's own. No other host was checked, and so no oxide or nitride."], "members": [{"member": "Ge on a site of Y", "HSE06": -18.4, "DD-r²SCAN": -19.4, "r²SCAN": -19.3}, {"member": "Hf on a site of Y", "HSE06": -11.4, "DD-r²SCAN": -12.0, "r²SCAN": -12.3}, {"member": "Si on a site of Y", "HSE06": -20.6, "DD-r²SCAN": -21.6, "r²SCAN": -21.6}, {"member": "Zr on a site of Y", "HSE06": -10.8, "DD-r²SCAN": -11.2, "r²SCAN": -11.3}], "agreement": {"margin": 0.7, "all methods": {"on_each_member's_sign": {"agree": 4, "disagree": 0}, "on_each_pair's_order": {"agree": 5, "disagree": 0, "too_close_to_tell": 1}}, "DD-r²SCAN against HSE06": {"on_each_member's_sign": {"agree": 4, "disagree": 0}, "on_each_pair's_order": {"agree": 5, "disagree": 0, "too_close_to_tell": 1}, "mean_difference": -0.75, "mean_absolute_difference_as_percent_of_the_mean_size": 4.9, "mean_absolute_difference_in_changes_between_members_as_percent_of_their_mean_size": 6.0}, "r²SCAN against HSE06": {"on_each_member's_sign": {"agree": 4, "disagree": 0}, "on_each_pair's_order": {"agree": 5, "disagree": 0, "too_close_to_tell": 1}, "mean_difference": -0.825, "mean_absolute_difference_as_percent_of_the_mean_size": 5.4, "mean_absolute_difference_in_changes_between_members_as_percent_of_their_mean_size": 4.1}}}]}